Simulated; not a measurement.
{"material": "I-42d MgGeAs₂(110) on P6₃mc CdS(10-10)", "family": "junctions of semiconductors and insulators", "design": {"substrate": "CdS", "film": "MgGeAs2", "fit": 1}, "method": "One abrupt interface between two stoichiometric slabs in vacuum, at 0 K, with the film strained to the substrate. Indices are on the axes of each space group's standard setting. Each crystal was relaxed beforehand in r²SCAN+rVV10 in VASP. The learned potential PET-MAD ranked its faces and endings, and with D3 chose the arrangement, and but for magnetic metals and some other magnets set the film's thinning and inner displacements and each slab's far face, which DFT holds as they are. r²SCAN+rVV10 in our DFT code (PAW, 480 eV, dipole correction) relaxed up to 6 Å on each side of the interface, and the same atoms of each slab alone, for up to three pairs of endings. The values are those of the pair with the highest work of separation less the cost of its two cuts, which is the potential's less what the bare slabs gain in DFT. Band edges are those of the unstrained bulk crystals in HSE06, plus any spin–orbit shift from r²SCAN in VASP, lined up by the atoms' potentials in each slab's middle, and followed to the interface along any field there.", "check_against_measurements": {"summary": "The valence offsets were compared with published measurements on 103 pairs, whatever face was measured, and the conduction offsets on 40, many of them derived from measured gaps. They were 0.91 and 0.93 eV off (root mean square). Half of the valence offsets were within 0.38 eV, but 19 missed by over 1 eV, and the worst by 3.9 eV. Sorted afterwards, those with a face that is said to be made neutral by a partly filled plane, or with a warning of a field, did no better than predicting no change, and those with a gap of over 6 eV were about 1.2 eV off. The work and the dipole are unchecked. About a fifth of the library was added after this comparison: most of its magnets, ordered alloys and semimetals, every crystal of over 24 atoms, and those with Pr, Nd or a noble gas.", "properties": {"valence offset": {"bar": "missed, with a mean error in a change of 0.92 eV, against a bar of 0.35 and 1.76 for predicting no change", "least_change_taken_as_resolved": "0.95 eV"}, "conduction offset": {"bar": "missed, with a mean error in a change of 0.70 eV, against a bar of 0.35 and 1.42 for predicting no change", "least_change_taken_as_resolved": "0.95 eV"}}}, "known_limit": "Our DFT code often warns that a k-mesh, which is shifted off Γ, lacks the crystal's symmetry. For 107 bulk crystals with that warning, the HSE06 gaps were within 0.1 eV of VASP's. Its effect on the slabs is untested.", "warnings": ["Nothing tests how far the two crystals would react in time, or whether this interface could be grown. Other faces, endings or oxygen contents can give very different values."], "caution": "Some of these results are doubtful; see the notes after them.", "substrate": {"formula": "CdS", "space_group": "P6_3mc", "lattice_lengths_A": [4.149, 4.149, 6.761], "face": "(10-10)", "cells_in_the_ending": 1, "outer_planes_before_relaxing": "CdS, CdS at 1.2 Å", "on_the_relaxed_bare_face": "each element's outermost atom lies at a depth of 0.0 Å for S and 0.8 Å for Cd", "hse06_gap_eV": 2.19, "r2scan_rvv10_gap_without_spin_orbit_coupling_eV": 1.59, "spin_orbit_coupling_included": true, "bare_ionisation_energy_eV": 6.74, "bare_electron_affinity_eV": 4.55}, "film": {"formula": "MgGeAs2", "space_group": "I-42d", "lattice_lengths_A": [5.944, 5.944, 11.071], "face": "(110)", "cells_in_the_ending": 1, "outer_planes_before_relaxing": "MgGeAs₂, MgGeAs₂ at 2.2 Å", "on_the_relaxed_bare_face": "each element's outermost atom lies at a depth of 0.0 Å for As, 0.8 Å for Mg and 0.8 Å for Ge", "note": "The lattice lengths are the unstrained crystal's, and the bare levels the strained film's.", "hse06_gap_eV": 1.51, "r2scan_rvv10_gap_without_spin_orbit_coupling_eV": 1.25, "spin_orbit_coupling_included": true, "bare_ionisation_energy_eV": 5.41, "bare_electron_affinity_eV": 3.89}, "fit": "3 cells of MgGeAs₂(110) on 5 of CdS(10-10), with [001] along [2-423], in 140.3 Å² and 252 atoms; the film is strained by +3.9% and −3.3% in the plane and +0.4% along its normal", "values": {"valence_offset_eV": 1.15, "conduction_offset_eV": 0.47, "work_of_separation_J_per_m2": 0.71, "shortest_distance_across_A": 2.29, "interface_dipole_eV": -0.19, "alignment": "staggered (type II), with the lower conduction edge in CdS and the higher valence edge in MgGeAs₂"}, "standard_errors": {}, "definitions": {"valence_offset_eV": "The film's valence edge less the substrate's.", "conduction_offset_eV": "The film's conduction edge less the substrate's.", "work_of_separation_J_per_m2": "The energy to part the interface into two relaxed slabs, with the film still strained.", "shortest_distance_across_A": "The shortest distance between an atom of the substrate and one of the film.", "interface_dipole_eV": "How far joining raises the film's levels against the substrate's, from where a common vacuum level puts them."}, "search": ["the learned potential PET-MAD, with D3's dispersion, relaxed 32 placings, and has a work of separation of 0.72 J/m² for this one", "CdS ends, before relaxing and in one cell of its face, in CdS, CdS at 1.2 Å", "MgGeAs₂ ends, before relaxing and in one cell of its face, in MgGeAs₂, MgGeAs₂ at 2.2 Å"], "other_endings": [], "bonding": "shortest distance across 2.29 Å (As–S, the film's atom first); contacts within 1.17 times their covalent radii and 0.7 Å of both atoms' shortest: As–S 1.4 per nm² at 2.29–2.37 Å, Mg–S 2.1 per nm² at 2.42–2.52 Å, Ge–Cd 1.4 per nm² at 2.55–2.65 Å, As–Cd 2.1 per nm² at 2.56–2.65 Å", "structure": {"cell_A": [[-8.298, 6.761, 0.0], [-4.149, -13.522, 0.0], [0.0, 0.0, 57.6]], "symbols": "Cd S Cd S Cd S Cd S Cd S Cd S Cd S Cd S Cd S Cd S Cd S Cd S Cd S Cd S Cd S Cd S Cd S Cd S Cd S Cd S Cd S Cd S Cd S Cd S Cd S Cd S Cd S Cd S Cd S Cd S Cd S Cd S Cd S Cd S Cd S Cd S Cd S Cd S Cd S Cd S Cd S Cd S Cd S Cd S Cd S Cd S Cd S Cd S Cd S Cd S Cd S Cd S Cd S Cd S Cd S Cd S Cd S Cd S Cd S Cd S As Mg Ge As As Mg Ge As As Mg Ge As As Mg Ge As As Mg Ge As As Mg Ge As As Mg Ge As As Mg Ge As As Mg Ge As As Mg Ge As As Mg Ge As As Mg Ge As As Mg Ge As As Mg Ge As As Mg Ge As As Mg Ge As As Mg Ge As As Mg Ge As As Mg Ge As As Mg Ge As As Mg Ge As As Mg Ge As As Mg Ge As As Mg Ge As As Mg Ge As As Mg Ge As As Mg Ge As As Mg Ge As As Mg Ge As As Mg Ge As As Mg Ge As As Mg Ge As As Mg Ge As", "substrate_atoms": 120, "positions_from_the_learned_potential_A": [[-6.22, -7.22, 7.94], [-6.22, -2.74, 7.19], [-8.3, -3.4, 8.43], [-8.3, -5.99, 8.58], [-4.15, -6.81, 10.99], [-4.15, -2.58, 10.89], [-6.22, -3.38, 12.12], [-6.22, -5.92, 12.12], [-6.22, -6.76, 14.51], [-6.22, -2.54, 14.51], [-8.3, -3.38, 15.71], [-8.3, -5.92, 15.71], [-4.15, -6.76, 18.11], [-4.15, -2.54, 18.11], [-6.22, -3.38, 19.31], [-6.22, -5.92, 19.31], [-6.22, -6.76, 21.7], [-6.22, -2.54, 21.7], [-8.3, -3.32, 22.97], [-8.28, -5.88, 22.96], [-3.87, -6.98, 24.96], [-3.98, -2.6, 25.3], [-6.12, -3.36, 26.46], [-6.45, -5.88, 27.12], [-6.22, -0.46, 7.94], [-6.22, 4.02, 7.19], [-8.3, 3.36, 8.43], [-8.3, 0.77, 8.58], [-4.15, -0.05, 10.99], [-8.3, -9.35, 10.89], [-6.22, 3.38, 12.12], [-6.22, 0.84, 12.12], [-6.22, 0.0, 14.51], [-6.22, 4.22, 14.51], [-8.3, 3.38, 15.71], [-8.3, 0.84, 15.71], [-4.15, 0.0, 18.11], [-8.3, -9.3, 18.11], [-6.22, 3.38, 19.31], [-6.22, 0.84, 19.31], [-6.22, 0.0, 21.7], [-6.22, 4.22, 21.7], [-8.3, 3.32, 22.83], [-8.31, 0.77, 22.97], [-4.03, -0.06, 25.37], [-8.35, -9.18, 25.14], [-6.18, 3.43, 26.43], [-6.15, 0.85, 26.34], [-10.37, -0.46, 7.94], [-2.07, -2.74, 7.19], [-4.15, -3.4, 8.43], [-4.15, -5.99, 8.58], [-8.3, -0.05, 10.99], [-8.3, 4.18, 10.89], [-2.07, -3.38, 12.12], [-2.07, -5.92, 12.12], [-2.07, -6.76, 14.51], [-2.07, -2.54, 14.51], [-4.15, -3.38, 15.71], [-4.15, -5.92, 15.71], [-8.3, 0.0, 18.11], [-8.3, 4.22, 18.11], [-2.07, -3.38, 19.31], [-2.07, -5.92, 19.31], [-2.07, -6.76, 21.7], [-2.07, -2.54, 21.7], [-4.13, -3.29, 22.89], [-4.18, -5.84, 22.81], [-8.37, -0.0, 25.43], [-8.28, 4.21, 25.17], [-1.92, -3.31, 26.66], [-2.28, -5.91, 26.47], [-2.07, -0.46, 7.94], [-6.22, -9.5, 7.19], [-4.15, 3.36, 8.43], [-4.15, 0.77, 8.58], [-8.3, 6.71, 10.99], [-4.15, -9.35, 10.89], [-6.22, -10.14, 12.12], [-2.07, 0.84, 12.12], [-2.07, 0.0, 14.51], [-6.22, -9.3, 14.51], [-8.3, -10.14, 15.71], [-4.15, 0.84, 15.71], [-4.15, -13.52, 18.11], [-4.15, -9.3, 18.11], [-6.22, -10.14, 19.31], [-2.07, 0.84, 19.31], [-2.07, 0.0, 21.7], [-6.22, -9.3, 21.7], [-4.15, 3.33, 22.82], [-4.12, 0.8, 22.96], [-8.24, 6.7, 25.37], [-4.2, -9.4, 25.12], [-6.37, -9.92, 26.37], [-2.0, 0.84, 26.75], [-10.37, -7.22, 7.94], [-10.37, -2.74, 7.19], [-4.15, -10.16, 8.43], [-4.15, -12.75, 8.58], [-8.3, -6.81, 10.99], [-8.3, -2.58, 10.89], [-10.37, -3.38, 12.12], [-10.37, -5.92, 12.12], [-10.37, -6.76, 14.51], [-10.37, -2.54, 14.51], [-4.15, -10.14, 15.71], [-4.15, -12.68, 15.71], [-8.3, -6.76, 18.11], [-8.3, -2.54, 18.11], [-10.37, -3.38, 19.31], [-10.37, -5.92, 19.31], [-10.37, -6.76, 21.7], [-10.37, -2.54, 21.7], [-4.15, -10.25, 22.75], [-4.15, -12.75, 22.95], [-8.31, -6.63, 25.38], [-8.34, -2.58, 25.45], [-10.52, -3.3, 26.67], [-10.4, -5.86, 26.56], [-4.65, -2.36, 50.41], [-6.96, -3.4, 49.65], [-2.93, -6.99, 49.59], [-7.65, -6.02, 50.07], [-4.31, -5.76, 48.06], [-10.76, -3.14, 48.01], [-8.01, 0.19, 47.94], [-8.3, -2.24, 47.76], [-7.6, -5.61, 45.91], [-3.17, -6.54, 45.8], [-7.31, -3.18, 45.77], [-4.99, -2.41, 45.72], [-8.45, -2.39, 43.79], [-8.0, 0.21, 43.68], [-10.77, -3.16, 43.68], [-4.15, -5.59, 43.58], [-4.84, -2.21, 41.68], [-7.31, -3.17, 41.57], [-3.17, -6.54, 41.57], [-7.76, -5.78, 41.47], [-4.3, -5.77, 39.57], [-10.76, -3.17, 39.46], [-8.01, 0.22, 39.47], [-8.3, -2.21, 39.36], [-7.61, -5.59, 37.46], [-3.16, -6.55, 37.35], [-7.32, -3.16, 37.35], [-5.0, -2.4, 37.25], [-8.45, -2.39, 35.35], [-8.0, 0.21, 35.25], [-10.77, -3.16, 35.25], [-4.15, -5.59, 35.14], [-4.83, -2.2, 33.26], [-7.22, -3.28, 33.27], [-3.23, -6.51, 33.09], [-7.74, -5.84, 32.95], [-4.22, -5.75, 30.98], [-10.86, -3.25, 31.17], [-7.99, 0.32, 31.36], [-8.45, -2.15, 31.27], [-7.68, -5.53, 29.03], [-6.19, 0.23, 28.67], [-7.13, -3.18, 29.66], [-5.23, -2.27, 28.72], [-3.27, -9.12, 50.41], [-5.58, -10.16, 49.65], [-9.85, -6.99, 49.59], [-2.12, 0.75, 50.07], [-11.22, -5.76, 48.06], [-5.23, 3.62, 48.01], [-6.62, -6.57, 47.94], [-6.92, -9.0, 47.76], [-2.07, 1.15, 45.91], [-10.08, -6.54, 45.8], [-5.93, -9.95, 45.77], [-3.6, -9.17, 45.72], [-7.07, -9.16, 43.79], [-6.61, -6.55, 43.68], [-5.24, 3.6, 43.68], [-11.06, -5.59, 43.58], [-3.46, -8.97, 41.68], [-5.92, -9.93, 41.57], [-10.08, -6.54, 41.57], [-2.23, 0.98, 41.47], [-11.22, -5.77, 39.57], [-5.23, 3.59, 39.46], [-6.63, -6.54, 39.47], [-6.92, -8.97, 39.36], [-2.08, 1.17, 37.46], [-10.07, -6.55, 37.35], [-5.94, -9.92, 37.35], [-3.61, -9.16, 37.25], [-7.07, -9.16, 35.35], [-6.61, -6.55, 35.25], [-5.24, 3.6, 35.25], [-11.06, -5.59, 35.14], [-3.54, -8.93, 33.3], [-5.98, -9.94, 33.1], [-10.09, -6.58, 33.11], [-2.15, 0.96, 32.93], [-11.23, -5.84, 31.08], [-5.2, 3.56, 30.94], [-6.51, -6.63, 30.98], [-6.84, -9.01, 30.79], [-2.35, 1.38, 29.05], [-2.81, -6.71, 28.8], [-5.63, -9.8, 28.82], [-3.26, -9.24, 28.9], [-6.04, 4.4, 50.41], [-8.34, 3.36, 49.65], [-4.32, -0.23, 49.59], [-9.04, 0.75, 50.07], [-5.69, 1.0, 48.06], [-3.85, -3.14, 48.01], [-1.09, 0.19, 47.94], [-1.38, -2.24, 47.76], [-8.98, 1.15, 45.91], [-4.55, 0.22, 45.8], [-8.7, 3.58, 45.77], [-6.37, 4.35, 45.72], [-1.54, -2.39, 43.79], [-1.08, 0.21, 43.68], [-3.86, -3.16, 43.68], [-5.53, 1.18, 43.58], [-6.23, 4.55, 41.68], [-8.69, 3.59, 41.57], [-4.55, 0.22, 41.57], [-9.15, 0.98, 41.47], [-5.69, 0.99, 39.57], [-3.85, -3.17, 39.46], [-1.09, 0.22, 39.47], [-1.38, -2.21, 39.36], [-8.99, 1.17, 37.46], [-4.54, 0.21, 37.35], [-8.7, 3.6, 37.35], [-6.38, 4.36, 37.25], [-1.54, -2.39, 35.35], [-1.08, 0.21, 35.25], [-3.86, -3.16, 35.25], [-5.53, 1.18, 35.14], [-6.18, 4.52, 33.2], [-8.69, 3.67, 33.13], [-4.47, 0.22, 33.16], [-9.25, 1.09, 33.21], [-5.65, 0.94, 31.19], [-3.95, -3.08, 30.95], [-1.12, 0.1, 30.86], [-1.47, -2.3, 30.91], [-8.7, 1.01, 29.21], [-10.27, -6.77, 28.81], [-8.8, 3.5, 28.9], [-6.48, 4.23, 28.84]], "relaxed_positions_A": [[-6.22, -7.22, 7.94], [-6.22, -2.74, 7.19], [-8.3, -3.4, 8.43], [-8.3, -5.99, 8.58], [-4.15, -6.81, 10.99], [-4.15, -2.58, 10.89], [-6.22, -3.38, 12.12], [-6.22, -5.92, 12.12], [-6.22, -6.76, 14.51], [-6.22, -2.54, 14.51], [-8.3, -3.38, 15.71], [-8.3, -5.92, 15.71], [-4.15, -6.76, 18.11], [-4.15, -2.54, 18.11], [-6.22, -3.38, 19.31], [-6.22, -5.92, 19.31], [-6.22, -6.76, 21.7], [-6.22, -2.54, 21.7], [-8.31, -3.32, 22.99], [-8.28, -5.88, 22.96], [-3.89, -6.98, 24.99], [-3.96, -2.59, 25.29], [-6.09, -3.36, 26.46], [-6.46, -5.87, 27.15], [-6.22, -0.46, 7.94], [-6.22, 4.02, 7.19], [-8.3, 3.36, 8.43], [-8.3, 0.77, 8.58], [-4.15, -0.05, 10.99], [-8.3, -9.35, 10.89], [-6.22, 3.38, 12.12], [-6.22, 0.84, 12.12], [-6.22, 0.0, 14.51], [-6.22, 4.22, 14.51], [-8.3, 3.38, 15.71], [-8.3, 0.84, 15.71], [-4.15, 0.0, 18.11], [-8.3, -9.3, 18.11], [-6.22, 3.38, 19.31], [-6.22, 0.84, 19.31], [-6.22, 0.0, 21.7], [-6.22, 4.22, 21.7], [-8.3, 3.31, 22.84], [-8.31, 0.77, 22.96], [-4.03, -0.05, 25.38], [-8.35, -9.16, 25.13], [-6.17, 3.43, 26.43], [-6.15, 0.86, 26.34], [-10.37, -0.46, 7.94], [-2.07, -2.74, 7.19], [-4.15, -3.4, 8.43], [-4.15, -5.99, 8.58], [-8.3, -0.05, 10.99], [-8.3, 4.18, 10.89], [-2.07, -3.38, 12.12], [-2.07, -5.92, 12.12], [-2.07, -6.76, 14.51], [-2.07, -2.54, 14.51], [-4.15, -3.38, 15.71], [-4.15, -5.92, 15.71], [-8.3, 0.0, 18.11], [-8.3, 4.22, 18.11], [-2.07, -3.38, 19.31], [-2.07, -5.92, 19.31], [-2.07, -6.76, 21.7], [-2.07, -2.54, 21.7], [-4.13, -3.3, 22.89], [-4.18, -5.85, 22.81], [-8.37, -0.0, 25.44], [-8.27, 4.21, 25.16], [-1.91, -3.3, 26.69], [-2.29, -5.91, 26.47], [-2.07, -0.46, 7.94], [-6.22, -9.5, 7.19], [-4.15, 3.36, 8.43], [-4.15, 0.77, 8.58], [-8.3, 6.71, 10.99], [-4.15, -9.35, 10.89], [-6.22, -10.14, 12.12], [-2.07, 0.84, 12.12], [-2.07, 0.0, 14.51], [-6.22, -9.3, 14.51], [-8.3, -10.14, 15.71], [-4.15, 0.84, 15.71], [-4.15, -13.52, 18.11], [-4.15, -9.3, 18.11], [-6.22, -10.14, 19.31], [-2.07, 0.84, 19.31], [-2.07, 0.0, 21.7], [-6.22, -9.3, 21.7], [-4.15, 3.33, 22.83], [-4.12, 0.8, 22.95], [-8.26, 6.7, 25.38], [-4.21, -9.39, 25.12], [-6.38, -9.91, 26.39], [-2.0, 0.85, 26.77], [-10.37, -7.22, 7.94], [-10.37, -2.74, 7.19], [-4.15, -10.16, 8.43], [-4.15, -12.75, 8.58], [-8.3, -6.81, 10.99], [-8.3, -2.58, 10.89], [-10.37, -3.38, 12.12], [-10.37, -5.92, 12.12], [-10.37, -6.76, 14.51], [-10.37, -2.54, 14.51], [-4.15, -10.14, 15.71], [-4.15, -12.68, 15.71], [-8.3, -6.76, 18.11], [-8.3, -2.54, 18.11], [-10.37, -3.38, 19.31], [-10.37, -5.92, 19.31], [-10.37, -6.76, 21.7], [-10.37, -2.54, 21.7], [-4.15, -10.25, 22.77], [-4.16, -12.75, 22.95], [-8.31, -6.62, 25.4], [-8.33, -2.58, 25.45], [-10.52, -3.29, 26.69], [-10.42, -5.85, 26.55], [-4.65, -2.36, 50.41], [-6.96, -3.4, 49.65], [-2.93, -6.99, 49.58], [-7.65, -6.02, 50.06], [-4.31, -5.76, 48.06], [-10.76, -3.15, 48.0], [-8.01, 0.19, 47.93], [-8.3, -2.24, 47.76], [-7.6, -5.62, 45.9], [-3.17, -6.54, 45.79], [-7.31, -3.19, 45.77], [-4.98, -2.41, 45.71], [-8.45, -2.4, 43.78], [-8.0, 0.21, 43.68], [-10.77, -3.16, 43.68], [-4.15, -5.59, 43.57], [-4.84, -2.21, 41.67], [-7.3, -3.17, 41.57], [-3.17, -6.54, 41.56], [-7.76, -5.78, 41.46], [-4.3, -5.78, 39.56], [-10.76, -3.17, 39.46], [-8.01, 0.22, 39.46], [-8.3, -2.21, 39.35], [-7.61, -5.59, 37.46], [-3.16, -6.55, 37.35], [-7.32, -3.16, 37.35], [-5.0, -2.4, 37.24], [-8.45, -2.4, 35.34], [-8.0, 0.21, 35.24], [-10.77, -3.16, 35.24], [-4.15, -5.59, 35.13], [-4.83, -2.19, 33.26], [-7.22, -3.29, 33.26], [-3.22, -6.51, 33.09], [-7.75, -5.84, 32.94], [-4.23, -5.75, 30.98], [-10.85, -3.26, 31.18], [-7.98, 0.32, 31.35], [-8.44, -2.14, 31.26], [-7.7, -5.51, 29.05], [-6.18, 0.24, 28.68], [-7.11, -3.15, 29.65], [-5.21, -2.25, 28.7], [-3.27, -9.12, 50.41], [-5.58, -10.16, 49.65], [-9.85, -6.99, 49.58], [-2.12, 0.74, 50.06], [-11.22, -5.76, 48.06], [-5.23, 3.61, 48.0], [-6.62, -6.57, 47.93], [-6.91, -9.0, 47.76], [-2.07, 1.15, 45.9], [-10.08, -6.54, 45.79], [-5.93, -9.95, 45.77], [-3.6, -9.17, 45.71], [-7.07, -9.16, 43.78], [-6.61, -6.55, 43.68], [-5.24, 3.6, 43.68], [-11.06, -5.59, 43.57], [-3.46, -8.97, 41.67], [-5.92, -9.93, 41.57], [-10.08, -6.54, 41.56], [-2.23, 0.98, 41.46], [-11.22, -5.78, 39.56], [-5.23, 3.59, 39.46], [-6.62, -6.54, 39.46], [-6.91, -8.97, 39.35], [-2.08, 1.17, 37.46], [-10.07, -6.55, 37.35], [-5.93, -9.92, 37.35], [-3.61, -9.16, 37.24], [-7.07, -9.16, 35.34], [-6.61, -6.55, 35.24], [-5.24, 3.6, 35.24], [-11.06, -5.59, 35.13], [-3.53, -8.93, 33.29], [-5.97, -9.94, 33.1], [-10.1, -6.59, 33.11], [-2.16, 0.96, 32.91], [-11.23, -5.84, 31.08], [-5.19, 3.57, 30.94], [-6.52, -6.62, 30.98], [-6.83, -9.01, 30.81], [-2.37, 1.35, 29.06], [-2.83, -6.71, 28.8], [-5.64, -9.81, 28.83], [-3.28, -9.24, 28.91], [-6.04, 4.4, 50.41], [-8.34, 3.36, 49.65], [-4.32, -0.23, 49.58], [-9.04, 0.74, 50.06], [-5.69, 1.0, 48.06], [-3.85, -3.15, 48.0], [-1.09, 0.19, 47.93], [-1.38, -2.24, 47.76], [-8.98, 1.15, 45.9], [-4.55, 0.22, 45.79], [-8.7, 3.58, 45.77], [-6.37, 4.35, 45.71], [-1.54, -2.4, 43.78], [-1.08, 0.21, 43.68], [-3.86, -3.16, 43.68], [-5.53, 1.17, 43.57], [-6.22, 4.55, 41.67], [-8.69, 3.59, 41.57], [-4.55, 0.22, 41.56], [-9.14, 0.98, 41.46], [-5.69, 0.98, 39.56], [-3.85, -3.17, 39.46], [-1.09, 0.22, 39.46], [-1.38, -2.21, 39.35], [-8.99, 1.17, 37.46], [-4.54, 0.21, 37.35], [-8.7, 3.6, 37.35], [-6.38, 4.36, 37.24], [-1.54, -2.4, 35.34], [-1.08, 0.21, 35.24], [-3.86, -3.16, 35.24], [-5.53, 1.17, 35.13], [-6.18, 4.51, 33.2], [-8.68, 3.65, 33.13], [-4.48, 0.22, 33.16], [-9.25, 1.08, 33.21], [-5.66, 0.97, 31.2], [-3.96, -3.09, 30.95], [-1.12, 0.09, 30.86], [-1.48, -2.31, 30.93], [-8.71, 1.0, 29.2], [-10.29, -6.76, 28.79], [-8.79, 3.48, 28.93], [-6.48, 4.23, 28.84]], "largest_force_eV_per_A": 0.029}, "notes_on_the_results": {"warnings": ["The joined cell has rearranged, moving an atom of Mg in MgGeAs₂ by 1.7 Å, and another search could end elsewhere."]}, "run_times": ["structure search with the learned potential PET-MAD and D3 (252 atoms): 343 s on 16 vCPUs (AMD EPYC).", "r²SCAN+rVV10 potentials and edges of a bulk crystal in our DFT code, 2 runs (4 to 8 atoms): 5 to 6 s each on 16 vCPUs (AMD EPYC, Intel Xeon).", "HSE06 band edges of a bulk crystal in our DFT code, 2 runs (4 to 8 atoms): 21 to 23 s each on 16 vCPUs (AMD EPYC, Intel Xeon).", "r²SCAN+rVV10 relaxation of a slab in our DFT code, 3 runs (120 to 252 atoms): 126 to 1,171 s each on 16 vCPUs (Intel Xeon).", "r²SCAN+rVV10 single point of a slab in our DFT code, 3 runs (120 to 252 atoms): 122 to 546 s each on 16 vCPUs (Intel Xeon)."]}